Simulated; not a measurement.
{"property": "local vibrational modes of a defect", "host": "monoclinic HfO₂", "formula": "HfO2", "defect": "N on a site of O paired with Sn on a site of Hf", "symbol": "N_O–Sn_Hf", "charge": "+2", "space_group_of_the_host": "P2_1/c", "series": ["Local modes of N on a site of O paired with another defect, in monoclinic HfO₂", "Local modes of N_O–Sn_Hf in monoclinic HfO₂, by charge", "Local modes of N_O–Sn_Hf(+2) across hosts"], "method": "Every value is calculated by DFT, and not measured, in the plane-wave PAW program VASP 6.6.1, and is in the meta-GGA r²SCAN unless it's under another method's name. The cell has 96 sites, on the lattice of r²SCAN in our DFT code, with one mean-value k-point, a cutoff of 500 eV and the PAW files Hf_sv_GW, N_GW_new, O_GW_new and Sn_d. Its charge has a uniform background, and its forces no correction for that. Each run began with a rough one in PBEsol, from neutral atoms, whose mismatch in charge can set off a BRMIX warning there. The form and spin that it starts from were the lowest at this charge in HSE06, in a search of many sites, shapes and spins in our DFT code, on an earlier build, in which this charge is stable for some Fermi levels. That leaves out states whose carrier spreads into the host's bands. Such a search misses a lower form in about 4% of cases. r²SCAN relaxed that start, and moved the light atom (N#1) by ±0.02 Å along three axes. The other force constants began as the perfect supercell's in r²SCAN, with guessed springs for new bonds. Those that a local mode needs were then calculated, by further moves along it, until at least 95% of it lay along calculated moves. That analysis is by our own code. To compare methods, the screened hybrid HSE06 and the GGAs PBEsol and RPBE were each set to relax the defect in that cell, and to move it there along the highest of those modes, up to three (only the highest of a degenerate set), allowing for a small change in their shape. All keep that one lattice. Each method's own would change its values. There is no dispersion term, spin–orbit coupling, temperature or zero-point expansion of the lattice.", "lab_check": "For modes of heavier atoms, r²SCAN passed a check against 45 measured lines in semiconductors, with none in an oxide. It found no mode for one. Its harmonic values of the rest were 2.0% off on average and 9% at worst, and its changes between defects in one host were 8% off, with the right sign in 269 of the 270 that were over 3%. HSE06 was about 2% off, and PBEsol and RPBE 3 to 4% too low. Over both H and heavier atoms, 45 isotope shifts were 4.6% off. Most of the measured lines were read in abstracts, reviews and tables, and no mode in a gap of the host's bands was among them.", "known_error": "In 95 defects in oxides, nitrides and other crystals with wide gaps, a cell of about twice this size changed local modes by 0.5% on average and 2.6% at most, but for one that relaxed otherwise. A 2×2×2 k-mesh changed those of about 120 defects by 0.2% on average and 3% at most. Harder PAW files at 950 eV changed 115 defects' modes by 0.5% on average and 7% at most. Moving every atom changed three defects' by at most 0.2%. A mode near a band's edge can count as local in one cell and not in another, and one can be missed if it's weakly localised, above all in a gap, or if it lies mostly on a displaced neighbour. Under 1,000 cm⁻¹ HSE06's values, which come from its forces, are now and then rough. ", "definitions": "A local mode here lies outside the perfect crystal's phonon bands (over 1% above their top, or in a gap and 2.5% clear of them), and has at least 30% of its kinetic energy on the light atoms and their neighbours. The defect's other atoms may have modes of their own, which are given apart, and only where they were calculated and lie over 2% above the bands. The point group is that of the atoms within about 3 Å of the defect, to 0.05 Å. Modes that it makes degenerate are given as one, at their mean, since the cell's shape and its k-points can split them, and can lower the point group too. Wavenumbers are harmonic unless they're called anharmonic, and are for each element's commonest isotope. Whether a mode shows in infrared absorption or Raman scattering isn't calculated. A light atom's force constants and own wavenumbers are with every other atom held, along its three principal axes, and aren't lines of a spectrum. Its quartiles are those of the wavenumbers among which its kinetic energy along that axis is shared once all atoms move. Inside the host's bands these are rough, since they rest mostly on the perfect crystal's force constants, and are no sharp lines. A small v is a vacancy.", "structure_in_r²SCAN": {"shape": "One N lies 0.95 Å from a 3-fold site of O, with 1 O at 1.40 Å and 2 Hf at 2.14 to 2.23 Å. One Sn lies on a 7-fold site of Hf, with 6 O at 2.02 to 2.23 Å. Those two atoms are 3.16 Å apart.", "point_group": "C1", "atoms_Å": {"N#1": "0.000 0.000 0.000", "O#2": "-0.163 -0.456 1.317", "Hf#3": "-1.321 -1.662 -0.256", "Hf#4": "1.830 1.150 -0.563", "Sn#5": "-0.793 0.755 -2.963"}, "largest_force_left_eV/Å": 0.004}, "electrons_in_r²SCAN": {"net_spin_μB": 1, "moments_in_the_atoms'_spheres_μB": {"N#1": 0.59, "O#2": 0.09}, "least_gap_within_one_spin_at_the_k_point_eV": 1.98, "energies_of_other_net_spins_above_it_unrelaxed_eV": {"3 μB": 4.09}}, "top_of_the_host's_phonon_bands_in_r²SCAN": "820 cm⁻¹, from the force constants of a perfect cell of 144 sites. Those lack the long-range field of the longest longitudinal optical waves, which may lie higher, or in a gap. Without that field a gap among the optical bands can also close, and a mode in it then isn't listed.", "local_modes": [{"r²SCAN_wavenumber_cm⁻¹": 973, "degeneracy": 1, "lies": "19% above the host's phonon bands", "motion": "It mainly stretches O#2–N#1.", "shares_of_its_kinetic_energy": {"N#1": 0.56, "O#2": 0.43}, "moves_for_a_longest_of_1": {"N#1": "0.23 0.44 -0.87", "O#2": "-0.07 -0.23 0.78"}, "changes_of_bonds_with_those_moves": {"N#1–O#2": 1.8, "N#1–Hf#3": 0.38, "N#1–Hf#4": -0.64}, "isotopes_in_r²SCAN": [{"change": "¹⁵N in place of ¹⁴N at N#1", "wavenumber_cm⁻¹": 955, "shift_cm⁻¹": -18.1}, {"change": "¹⁸O in place of ¹⁶O at O#2", "wavenumber_cm⁻¹": 949, "shift_cm⁻¹": -23.2}], "by_method_cm⁻¹": {"r²SCAN": 973, "HSE06": 1051, "PBEsol": 988, "RPBE": 956}, "methods'_range_as_%_of_their_mean": 9.6}], "light_atoms_in_r²SCAN": [{"atom": "N#1", "neighbours_Å": {"O#2": 1.403, "Hf#3": 2.138, "Hf#4": 2.234}, "principal_axes": [{"axis": "-0.39 -0.57 0.73", "force_constant_eV/Å²": 30.6, "own_wavenumber_cm⁻¹": 771, "quartiles_cm⁻¹": [330, 970, 970]}, {"axis": "0.67 0.36 0.64", "force_constant_eV/Å²": 17.7, "own_wavenumber_cm⁻¹": 587, "quartiles_cm⁻¹": [450, 630, 650]}, {"axis": "0.63 -0.74 -0.24", "force_constant_eV/Å²": 6.32, "own_wavenumber_cm⁻¹": 350, "quartiles_cm⁻¹": [300, 340, 390]}]}], "bonds_by_method_Å": {"N#1–O#2": {"r²SCAN": 1.403, "HSE06": 1.381, "PBEsol": 1.391, "RPBE": 1.408}}, "host_crystal": {"primitive_cell_Å": ["5.1136 0.0000 -0.0068", "0.0000 5.1816 0.0000", "-0.8647 0.0000 5.2237"], "supercell_matrices": {"96 sites": [[0, 0, -2], [2, 0, 1], [-1, -2, 0]]}}, "run_times": ["r²SCAN relaxation, force constants and local modes, in VASP, in the small cell (96 atoms): 1,661 s on 32 vCPUs (AMD EPYC).", "HSE06 relaxation and displacements, in VASP, in the small cell (96 atoms): 8,157 s on 32 vCPUs (AMD EPYC).", "PBEsol relaxation and displacements, in VASP, in the small cell (96 atoms): 1,105 s on 32 vCPUs (AMD EPYC).", "RPBE relaxation and displacements, in VASP, in the small cell (96 atoms): 1,196 s on 32 vCPUs (Intel Xeon).", "r²SCAN single point at another spin, in VASP, in the small cell (96 atoms): 256 s on 32 vCPUs (Intel Xeon)."]}